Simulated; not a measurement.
{"formula": "Y8RhGa3", "space_group": "P6_3mc", "property": "Bader charges", "method": {"name": "r²SCAN, with Bader's analysis of the density", "program": "our DFT code", "known_error": "In our tests on over 100 crystals, our DFT code's and VASP's mean charges of an element differed by 0.01 e in the median, and by about 0.3 e at most, in perchlorates, where our DFT code's match a calculation with all the electrons."}, "notes": ["A Bader charge is not an oxidation state: in a salt it's usually smaller, and in an alloy it also counts how the atoms share the space.", "Our own script averages the atoms' charges, and gives any maximum of the density on a bond between two like atoms of a non-metal or metalloid to those atoms.", "Electrons between the atoms, as in an electride, count as an atom's unless the density has a maximum there."], "caution": "The crystal's structure or ground state is in some doubt; see the notes after the results.", "values": {"mean_charges_e": {"Y": 1.33, "Rh": -3.34, "Ga": -2.44}, "mean_basin_volumes_Å3": {"Y": 19.2, "Rh": 39.3, "Ga": 38.8}}, "structure": {"cell": {"a": 10.067, "c": 7.051}, "sites": [["Y", "2a", 0, 0, 0], ["Y", "2b", "1/3", "2/3", 0.1006], ["Y", "6c", 0.1705, 0.8295, 0.7761], ["Y", "6c", 0.4648, 0.5352, 0.4718], ["Rh", "2b", "1/3", "2/3", 0.7112], ["Ga", "6c", 0.1641, 0.8359, 0.2222]], "relaxed_in": "r²SCAN", "starting_structure": "a guess, made by putting other elements into a known structure and scaling its cell"}, "ground_state": {"method": "r²SCAN", "program": "our DFT code", "energy_above_hull_meV_per_atom": 8, "magnetic_order": "none"}, "notes_on_the_results": {"notes": ["The remaining notes are on the crystal's structure and ground state.", "The ground state's bands, in r²SCAN, touch or overlap only slightly, and that functional can close a real gap."]}, "run_times": {"this_property": ["Our DFT code, r²SCAN single point with Bader charges (24 atoms, 175 k-points): 39 s on 16 vCPUs (Intel Xeon)."]}}